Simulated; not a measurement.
{"formula": "Ti5NbMn6", "space_group": "Immm", "property": "orbital make-up of the electronic states", "method": {"name": "r²SCAN, with Löwdin's projections of the states", "program": "our DFT code", "known_error": "In our tests on 61 crystals, our DFT code and VASP agreed within 0.05 eV on a centre and 1 point on a share nine times in ten, but another choice of orbitals often changes a share by 10 to 60% of itself, and typically moves a centre by 0.1 eV, or by 0.3 for an early metal's d and 0.7 for a metal's p."}, "notes": ["Our DFT code projects the states on free atoms' orbitals, made orthogonal by Löwdin's method, and our own script averages over energy, so counts and shares are approximate.", "A shell's centre is the mean energy of the middle 80% of its filled states, over all its element's atoms, and its marks are the means around their 10% and 90% points. Its count includes its share of the bonds, so a formally empty shell has one too.", "Energies are from the Fermi level, and states are counted down to −12 eV, or −17 for Ti 3d and Nb 4d. A shell may have gaps between its marks, so its centre is a mean and needn't be a level. Weight in a distant band can pull a mark far out, and the centre too.", "Densities of states are of both spins, and are converged to about 5%, except beside narrow peaks and in dips. Those at the Fermi level are averaged over about 0.1 eV, so beside a steep edge they take in its tail.", "The rest of the states lies in shells that aren't named, such as most elements' outer s, or in no orbital, as between the atoms. Most metals' empty p shells aren't projected on, so their neighbours' counts and shares take in part of that weight.", "The remaining notes are on the crystal's structure and ground state.", "r²SCAN can give a metal moments that are too large, or that the real one lacks, and can choose the wrong order."], "values": {"filled_shells": {"Ti 3d": {"electrons_per_atom": 2.9, "centre_eV": -1.76, "lower_mark_eV": -3.4, "upper_mark_eV": -0.4}, "Nb 4d": {"electrons_per_atom": 4.4, "centre_eV": -2.51, "lower_mark_eV": -3.8, "upper_mark_eV": -0.9}, "Mn 3d": {"electrons_per_atom": 5.9, "centre_eV": -1.81, "lower_mark_eV": -3.1, "upper_mark_eV": -0.5}}, "states_at_the_fermi_level_per_eV_per_atom": 0.77, "mean_states_per_eV_per_atom_in_ranges_from_the_fermi_level": {"−1.5 to 0 eV": 1.3, "−0.3 to 0 eV": 0.96, "0 to 0.3 eV": 0.7, "0 to 1.5 eV": 0.75}, "shares_at_the_fermi_level_percent": {"Mn 3d": 54, "Ti 3d": 28, "Nb 4d": 3, "the rest": 15}, "states_at_the_fermi_level_per_eV_per_atom_of_its_element": {"Ti 3d": 0.53, "Nb 4d": 0.25, "Mn 3d": 0.83}}, "structure": {"cell": {"a": 4.265, "b": 6.034, "c": 12.808}, "sites": [["Ti", "2a", 0, 0, 0], ["Ti", "4i", 0, 0, 0.3295], ["Ti", "4j", 0.5, 0, 0.166], ["Nb", "2d", 0.5, 0, 0.5], ["Mn", "4h", 0, 0.2495, 0.5], ["Mn", "8l", 0, 0.2502, 0.1666]], "relaxed_in": "r²SCAN", "starting_structure": "a guess, made by putting other elements into another crystal's structure, and relaxing or resizing it with learned potentials"}, "ground_state": {"method": "r²SCAN", "program": "our DFT code", "energy_above_hull_meV_per_atom": 17, "magnetic_order": "ferrimagnetic"}, "notes_on_the_results": {"notes": ["Within 1.5 eV of the Fermi level the density of states, per eV and atom and averaged over about 0.1 eV, is highest (1.96) at the lower end of that range. Within 1.5 eV of the Fermi level it is lowest (0.50) at +0.50 eV."]}, "run_times": {"this_property": ["Our DFT code, r²SCAN single point with density of states (12 atoms, 9×9×9 k-mesh, 16×16×16 k-mesh for the density of states, spin-polarised): 2.0 min on 16 vCPUs (AMD EPYC)."]}}